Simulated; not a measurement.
{"film": "NbSi2", "space_group": "P6_422 (181)", "method": "Exact exchange with the random phase approximation (RPA) on PBEsol's orbitals, in our DFT code, on rev-vdW-DF2's structures, with a screening cutoff of 400 eV whose convergence wasn't tested. Fermi–Dirac smearing of 0.1 eV is roughly taken out by the mean of the energy and the free energy, which wasn't tested against narrower widths. The RPA's values haven't been checked against measurements. The functionals beside it: Plane-wave PAW DFT in our DFT code, with no Hubbard U or spin–orbit coupling. rev-vdW-DF2 made the structures, and the other functionals are single points on those. Each energy had a search for lower electronic states, and is extrapolated to no smearing. optB88-vdW is close kin to rev-vdW-DF2, so their agreement shows little, and RPBE has no dispersion, which leaves layered and molecular crystals strained or unbound. VASP repeats three of the functionals on the same structures and meshes, at 600 eV, with its GW datasets for the transition metals, as the lower of runs with and without spin.", "static_energy_of_formation_from_the_solid_elements_in_eV_an_atom": {"by_mesh": [{"k_meshes": {"NbSi2": "5×5×4", "Nb": "9×9×9", "Si": "7×7×7"}, "RPA": -0.539}, {"k_meshes": {"NbSi2": "7×7×4", "Nb": "12×12×12", "Si": "9×9×9"}, "RPA": -0.54}, {"k_meshes": {"NbSi2": "8×8×5", "Nb": "14×14×14", "Si": "11×11×11"}, "RPA": -0.539}], "functionals": {"rev-vdW-DF2": -0.519, "r²SCAN+rVV10": -0.56, "optB88-vdW": -0.409, "RPBE": -0.53}, "functionals_in_VASP": {"rev-vdW-DF2": -0.54, "r²SCAN+rVV10": -0.558, "optB88-vdW": -0.419}}, "VASP's_as_a_percentage_of_dft's": {"rev-vdW-DF2": 104.0, "r²SCAN+rVV10": 99.6, "optB88-vdW": 102.4}, "functionals_as_percentages_of_the_RPA_on_its_finest_mesh": {"rev-vdW-DF2": 96, "r²SCAN+rVV10": 104, "optB88-vdW": 76, "RPBE": 98}, "structure_in_rev-vdW-DF2": {"cell": {"a_Å": 4.81, "b_Å": 4.81, "c_Å": 6.607, "alpha": 90.0, "beta": 90.0, "gamma": 120.0}, "fractional_positions": "Nb 0.5000 0.5000 0.6667; Nb 0.5000 0.0000 0.0000; Nb 0.0000 0.5000 0.3333; Si 0.6810 0.8405 0.3333; Si 0.8405 0.6810 0.0000; Si 0.8405 0.1595 0.6667; Si 0.3190 0.1595 0.3333; Si 0.1595 0.3190 0.0000; Si 0.1595 0.8405 0.6667"}, "run_times": ["the RPA on PBEsol's orbitals, in our DFT code, 6 runs (1 to 9 atoms): 8 to 16 s each on one H200.", "the RPA on PBEsol's orbitals, in our DFT code, 3 runs (2 atoms): 8 to 10 s each on one H100."]}